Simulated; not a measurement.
{"formula": "BaMn2C2", "space_group": "I4/mmm", "property": "magnetocrystalline anisotropy and orbital moments", "method": {"name": "r²SCAN with spin–orbit coupling, in the projected form, by second variation, summed by tetrahedra", "program": "dft", "known_error": "On 20 ferromagnetic metals in our tests, given their measured structures and orders, it had the measured easy direction for 16 and the anisotropy constant within a factor of two for 10, but another order can reverse its sign. r²SCAN has no unique form for spins that can tilt. On 60 random magnets with small cells, in the DFT code but with smearing, older PAW data and coarser k-meshes, the spin–orbit part in its multicollinear form, which we trust less, differed from the projected form's by a median of 21%, and had the other sign for 6. In the projected form, second variation came within 10% of self-consistent runs for 56 of the 58 of those that had both."}, "notes": ["In the calculated order, spins are opposed in all of the Mn–Mn pairs at 2.61 Å and in none at 3.69 Å. The real crystal's pattern can be another.", "The anisotropy is for 0 K, and includes the dipolar energy. We haven't tested the orbital moments against measurements.", "The remaining notes are on the crystal's structure and ground state.", "r²SCAN can give a metal moments that are too large, or that the real one lacks, and can choose the wrong order."], "structure": {"cell": {"a": 3.693, "c": 11.207}, "sites": [["Ba", "2a", 0, 0, 0], ["Mn", "4d", 0, 0.5, 0.25], ["C", "4e", 0, 0, 0.3189]], "relaxed_in": "r²SCAN", "starting_structure": "a guess, made by putting other elements into a structure that a learned potential had relaxed, and scaling its cell"}, "values": {"anisotropy_constant_MJ_per_m3": 1.84, "anisotropy_energy_meV_per_magnetic_atom": 0.44, "easy_axis": "c", "direction_is_clear_of_the_k_point_error": true, "orbital_moments_μB": {"spins along c": {"Mn": -0.01}, "spins along a": {"Mn": 0.004}}}, "ground_state": {"method": "r²SCAN", "program": "dft", "energy_above_hull_meV_per_atom": 43, "magnetic_order": "antiferromagnetic"}, "notes_on_the_results": {"notes": ["Spin–orbit coupling is added to the collinear state by second variation. In r²SCAN the spin moments within atomic spheres are Mn ±2.50 μB.", "The easy axis is c. Spins at right angles to it, along a, cost 0.44 meV per magnetic atom more, so K = 1.84 MJ/m³, to within about 0.02 from the k-points and how they are summed.", "In meV per magnetic atom, the energy along a less that along c is made of +0.394 from spin–orbit coupling in second variation with smearing, +0.004 from removing the smearing and +0.041 from the dipolar fields between the atoms (without a sample's shape). Half the change in each element's spin–orbit energy is Ba +0.034, Mn +0.357, C +0.001. That splits what two elements cause together equally between them, and would add up to the first part if second order were exact.", "Orbital moments are means over a site's atoms, projected on orthogonalised (Löwdin) atomic orbitals, in second variation, and positive where parallel to the atom's spin.", "The dipolar part is summed over the spin density of the run without spin–orbit coupling. It leaves out each atom's field on itself, taking an atom to be all the points that lie nearest to it. With touching spheres as the atoms, it would be +0.054 meV per magnetic atom, in place of +0.041.", "In its projected form, r²SCAN sees the spin density only along the direction that is being tested, so a tilt of the spins away from that direction has no exchange field.", "The finest k-mesh has 4,096 points. The directions' energies are summed on it by tetrahedra, which have no smearing but converge more slowly with the k-mesh. The density, the spin and orbital moments and the elements' shares have a Gaussian smearing of 0.1 eV. The PAW data and the cutoff, of 528 eV, are the defaults of the DFT code."]}, "run_times": {"this_property": ["r²SCAN single point (5 atoms, 512 k-points, spin-polarised): 16 s on 4 vCPUs (Intel Xeon).", "NumPy and SciPy, dipolar sum over the spin density: 3 s on 4 vCPUs (Intel Xeon).", "r²SCAN single point with force-theorem magnetic anisotropy, continued from the converged state, 2 runs (5 atoms, 512 k-points, spin-polarised): 52 s and 3.6 min (4,096-point k-mesh for the non-self-consistent bands) on 4 vCPUs (Intel Xeon).", "Together these used 19 vCPU-minutes."]}}